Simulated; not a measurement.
{"formula": "Sr5TaN5", "space_group": "Pbcm", "property": "effective masses", "method": {"name": "r²SCAN without spin–orbit coupling or phonons, as the bare bands' conductivity masses, averaged over each edge's carriers at 300 K", "program": "The DFT code and BoltzTraP2 26.3.1", "known_error": "We have no test on bands as narrow as its holes', whose masses depend strongly on the functional, and whose real carriers often hop as small polarons, while in our tests the electrons' masses of 12 semiconductors were 8% off HSE06's."}, "notes": ["A carrier's mass is the harmonic mean over directions.", "The distance to the next band is the least at one k-point, among the states within 0.1 eV of the edge.", "Coordinates of k are in the reciprocal axes of the conventional cell.", "The remaining notes are on the crystal's structure and ground state.", "The gap in r²SCAN is typically 20 to 30% too narrow, by our tests."], "values": {"electron_mass_mₑ": 0.41, "electron_masses_by_direction_mₑ": {"along b": 0.36, "along c": 0.43, "along a": 0.46}, "electron_density_of_states_mass_mₑ": 0.41, "effective_density_of_conduction_states_at_300_K_per_cm3": 6.5e+18, "conduction_bottom_at": "Γ", "distance_to_the_next_conduction_band_eV": 0.5, "hole_mass_mₑ": 5.5, "hole_masses_by_direction_mₑ": {"along c": 2.1, "along b": 26, "along a": 36}, "hole_density_of_states_mass_mₑ": 7.8, "effective_density_of_valence_states_at_300_K_per_cm3": 5.4e+20, "valence_top_at": "zone-boundary point k = (0.5, 0, 0)", "distance_to_the_next_valence_band_eV": 0.0}, "structure": {"cell": {"a": 6.455, "b": 17.897, "c": 7.287}, "sites": [["Sr", "4c", 0.0408, 0.25, 0], ["Sr", "4d", 0.1864, 0.0802, 0.25], ["Sr", "4d", 0.4955, 0.7346, 0.25], ["Sr", "8e", 0.2902, 0.5751, 0.0066], ["Ta", "4d", 0.2791, 0.4068, 0.25], ["N", "4d", 0.0021, 0.9484, 0.25], ["N", "4d", 0.1427, 0.676, 0.25], ["N", "4d", 0.4751, 0.4889, 0.25], ["N", "8e", 0.3517, 0.1539, 0.5321]], "relaxed_in": "r²SCAN", "starting_structure": "a guess, made by putting other elements into another crystal's structure, and relaxing or resizing it with learned potentials"}, "ground_state": {"method": "r²SCAN", "program": "dft", "energy_above_hull_meV_per_atom": 0, "magnetic_order": "none"}, "run_times": {"this_property": ["r²SCAN single point with band energies, 6 runs (44 atoms, 12 k-points): from 24 s (bands at 22 k-points) to 2.1 min (bands at 320 k-points) on 16 vCPUs (AMD EPYC), summing to 7.5 min.", "BoltzTraP2, band interpolation and Boltzmann transport (44 atoms, 14 bands, 261 irreducible k-points): 10 s on 4 vCPUs (Intel Xeon).", "Together these used 2.0 vCPU-hours."]}}